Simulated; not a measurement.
{"reaction": "RhH3F3 + AlH3 → RhH4F2 + AlH2F", "what": "Exchange of ligands in the gas: F on Rh changes places with H on the Al of AlH3.", "about": "One reaction of two uncharged molecules in the gas. The first is a precursor for atomic layer or chemical vapour deposition, a fragment of one or the product of its earlier exchanges, and the other a co-reactant, etchant, by-product or radical that it may meet. Such reactions run where doses overlap, and are only analogues of those on a surface. The reaction was listed by rule, so the same pair may react faster in another way, and its molecules may never have been made. Each is taken as a monomer, though some, such as BH3 and many of Al's, dimerise. Formulas show which atoms are joined, and no multiple bonds.", "method": {"program": "PySCF 2.15.1, in Gaussian basis sets with density fitting. Elements beyond Kr have scalar-relativistic core potentials, and lighter ones no relativity.", "search": "The learned potential OrbMol-v2 searched each molecule's shapes, conformers and spins. It sought the path from random guesses with the bonds half made, and by drawing the free molecules together, and followed each saddle down on both sides. Isomers of one complex are taken to interconvert freely.", "structures": "The lowest few forms of each molecule and the lowest path's saddles were relaxed in ωB97X-D3(BJ), in def2-TZVP with def2-SVP on C and H. So were that path's intermediates, and the reactants' complex and the deepest one where the potential binds them by over 34 kJ/mol, in one whole spin. That functional also gave the harmonic vibrations (by finite differences), the dipoles, the Mayer bond orders and the Hirshfeld charges, whose free atoms are spherical, spin-restricted Hartree–Fock ones."}, "no_result": "RhH4F2 has no result, as its calculation gave no sound minimum. So no path was sought.", "run_times": ["search over shapes, conformers and spins, with the learned potential OrbMol-v2, 4 runs (4 to 7 atoms): 10 to 41 s each on 4 vCPUs (AMD EPYC, Intel Xeon).", "ωB97X-D3(BJ) relaxations and vibrations, and single points in four functionals, in PySCF, 2 runs (7 atoms): 1,072 to 1,160 s each on 16 vCPUs (AMD EPYC, Intel Xeon).", "ωB97X-D3(BJ) relaxations and vibrations, and single points in four functionals, in PySCF, 2 runs (4 atoms): 15 to 22 s each on 4 vCPUs (AMD EPYC)."]}